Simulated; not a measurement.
{"subject": "Segregation of Pt to the Σ11 (113)[1-10] symmetric tilt boundary of Cu (fcc)", "series": ["Guests at the Σ11 (113)[1-10] symmetric tilt boundary of Cu (fcc), in which the guest changes", "Pt at the grain boundaries of Cu (fcc), in which the boundary changes", "Pt at the Σ11 (113)[1-10] symmetric tilt boundary of fcc metals, in which the host changes"], "method": "Plane-wave PAW r²SCAN, at a cutoff of 570 eV, with no spin–orbit coupling, zero-point energy or entropy. The periodic cell has 176 sites and one guest for every 0.85 nm² of the boundary, 9.8 Å from its images. Its size is fixed, and its second boundary, whose atoms are held, is 12.0 Å away. The learned potential PET-MAD proposed forms at the boundary from 19 starts. r²SCAN relaxed 4 of those forms, mostly the likeliest to be lowest. The perfect crystal, in a cell of 108 sites, was searched likewise. The starts had the guest both on sites and in holes, and an atom that it replaces goes to the perfect crystal. A guest beside a vacancy wasn't tried, and a large one may lie lower there. Relaxations ran to 0.015 eV/Å, looser than the program's default, on 4 k-points with a Gaussian smearing of 0.25 eV. Each energy is a single point on 30 k-points, at a smearing of 0.15 eV, with a search for lower electronic states, extrapolated to no smearing. In those the program solves a few k-points and interpolates to the rest, which isn't its default, and the search's trials take a coarser mesh. The other cells' meshes are about as dense. The other methods are such single points on r²SCAN's lowest structures, scaled to their own volume of Cu: PBEsol (360 eV, lengths × 0.9964) and RPBE (360 eV, lengths × 1.0269). Neighbours are an element's atoms up to 1.25 times as far as its nearest. A segregation energy is a form's energy less that of the guest's lowest form in the perfect crystal, so a negative one means that the boundary binds it. Whether the guest would dissolve or precipitate isn't tested.", "known_errors": "In our tests on 14 cases in metals, twice the area moved the lowest segregation energy by 0.04 eV on average (6% of the mean size, and at most 0.20 eV), and the change in the work of separation by 0.05 eV on average (5% of the mean size, and at most 0.39 eV). Harder searches on other potentials found a form over 0.05 eV lower, in the bulk or at the boundary, in none of 40 random cases, and on the faces in 1 of 40.", "lab_check": "This sort missed its lab check, of segregation energies in metals. Differences between guests' enthalpies in one metal were off by 0.43 eV, or 139% of their measured size. The median of three of our higher-energy boundaries stood for a polycrystal. Ours is the lowest site's energy at 0 K, while a measurement is made hot, and averages over many sites.", "clean_boundary": {"method": "r²SCAN", "crystal": "fcc", "sigma": 11, "disorientation_deg": 50.48, "energy_J_m2": 0.348, "excess_volume_A": 0.14, "work_of_separation_J_m2": 3.36, "roomiest_hole_radius_A": 1.92, "roomiest_hole_radius_in_the_bulk_A": 1.79, "repeat_in_coincidence_cells": 1, "found_by": "A search of 2,376 trials on interatomic potentials, ranked by the learned PET-MAD, varied the grains' slide, the boundary's number of atoms and its repeat, at the crystal's composition. r²SCAN relaxed the lowest candidates, and this is the lowest of those that ended soundly, or the simplest that ties with it."}, "in_the_perfect_crystal": [{"form": "in place of Cu", "r²SCAN": {"site_without_the_guest": {"neighbours": "12 Cu at a mean 2.53 Å", "Voronoi_volume_A3": 11.4}, "guest_to_neighbours_A": {"Cu": [2.57, 2.57, 2.57, 2.57, 2.57, 2.58, 2.58, 2.58, 2.58, 2.58, 2.58, 2.58]}, "guest_Voronoi_volume_A3": 12.1, "largest_move_of_the_host_A": 0.05, "guest_Bader_charge_e": -0.74}}], "at_the_boundary": [{"form": "in place of Cu, on the plane (the roomiest site)", "such_places_per_nm2": 9.43, "r²SCAN": {"site_without_the_guest": {"neighbours": "12 Cu at a mean 2.57 Å", "Voronoi_volume_A3": 12.1}, "guest_to_neighbours_A": {"Cu": [2.58, 2.58, 2.59, 2.6, 2.6, 2.6, 2.61, 2.61, 2.63, 2.63, 2.63, 2.64]}, "guest_Voronoi_volume_A3": 12.7, "largest_move_of_the_host_A": 0.09, "guest_Bader_charge_e": -0.72, "segregation_energy_eV": -0.14}}, {"form": "in place of Cu, 2.2 Å from the plane", "such_places_per_nm2": 18.87, "r²SCAN": {"site_without_the_guest": {"neighbours": "12 Cu at a mean 2.53 Å", "Voronoi_volume_A3": 11.5}, "guest_to_neighbours_A": {"Cu": [2.55, 2.56, 2.56, 2.57, 2.57, 2.59, 2.59, 2.59, 2.59, 2.59, 2.6, 2.6]}, "guest_Voronoi_volume_A3": 12.2, "largest_move_of_the_host_A": 0.08, "guest_Bader_charge_e": -0.75, "segregation_energy_eV": -0.02}}, {"form": "in place of Cu, 1.2 Å from the plane", "such_places_per_nm2": 18.87, "r²SCAN": {"site_without_the_guest": {"neighbours": "11 Cu at a mean 2.52 Å", "Voronoi_volume_A3": 11.8}, "guest_to_neighbours_A": {"Cu": [2.46, 2.56, 2.56, 2.56, 2.57, 2.57, 2.58, 2.58, 2.6, 2.63, 2.63]}, "guest_Voronoi_volume_A3": 12.6, "largest_move_of_the_host_A": 0.1, "guest_Bader_charge_e": -0.71, "segregation_energy_eV": 0.01}}, {"form": "in place of Cu, 3.3 Å from the plane (the tightest site)", "such_places_per_nm2": 18.87, "r²SCAN": {"site_without_the_guest": {"neighbours": "12 Cu at a mean 2.52 Å", "Voronoi_volume_A3": 11.4}, "guest_to_neighbours_A": {"Cu": [2.56, 2.56, 2.56, 2.57, 2.57, 2.57, 2.57, 2.57, 2.57, 2.59, 2.59, 2.59]}, "guest_Voronoi_volume_A3": 12.0, "largest_move_of_the_host_A": 0.07, "guest_Bader_charge_e": -0.74, "segregation_energy_eV": 0.04}}], "lowest_form": {"segregation_energy_eV": {"r²SCAN": -0.14, "PBEsol": -0.14, "RPBE": -0.09}, "agreement": "The methods agree on the sign. In r²SCAN, PBEsol and RPBE the boundary binds the guest. They span 0.05 eV, or 36% of the largest."}, "cohesion": {"method": "The cell is parted at the weakest cut that was found for the clean boundary (others may be as weak) by 13 Å of vacuum, with a dipole correction, and relaxed. The change in the work of separation is the guest's energy on the faces less that in its lowest form at the boundary (Rice and Wang's measure), so a positive one strengthens it and a negative one embrittles it. This is ideal brittle parting, with no plasticity, and it matters only as far as the guest gathers there. r²SCAN relaxed 3 of the potential's forms on the faces.", "lab_check": "This sort passed its lab check, of the sign of a guest's effect on cohesion in metals. Most of those measurements are loose, and the size of the change is unchecked.", "with_the_guest_in_its_lowest_form_on_or_just_under_either_face": {"form": "in place of Cu, 0.8 Å beneath the outermost plane of a face, though open to the vacuum", "r²SCAN": {"site_without_the_guest": {"neighbours": "10 Cu at a mean 2.52 Å", "Voronoi_volume_A3": 14.7}, "guest_to_neighbours_A": {"Cu": [2.51, 2.52, 2.52, 2.57, 2.57, 2.6, 2.6, 2.64, 2.64, 2.64]}, "largest_move_of_the_host_A": 0.09, "guest_Bader_charge_e": -0.7, "change_in_work_function_eV": 0.04, "segregation_energy_eV": -0.07}, "change_in_work_of_separation_eV_per_guest": {"r²SCAN": 0.07, "PBEsol": 0.09, "RPBE": 0.09}, "at_this_coverage": {"r²SCAN": {"J_m2": 0.01, "percent_of_the_clean_work": 0.4}}, "agreement": "The methods agree on the sign. In r²SCAN, PBEsol and RPBE it raises the work of separation of the boundary. They span 0.02 eV, or 22% of the largest."}, "with_the_guest_left_where_that_cut_finds_it": {"form": "in place of Cu, in the outermost plane of a face", "r²SCAN": {"site_without_the_guest": {"neighbours": "7 Cu at a mean 2.48 Å"}, "guest_to_neighbours_A": {"Cu": [2.51, 2.54, 2.54, 2.54, 2.54, 2.56, 2.56]}, "largest_move_of_the_host_A": 0.06, "guest_Bader_charge_e": -0.65, "change_in_work_function_eV": 0.12, "segregation_energy_eV": 0.16}, "change_in_work_of_separation_eV_per_guest": {"r²SCAN": 0.31, "PBEsol": 0.38, "RPBE": 0.29}, "at_this_coverage": {"r²SCAN": {"J_m2": 0.06, "percent_of_the_clean_work": 1.7}}, "agreement": "The methods agree on the sign. In r²SCAN, PBEsol and RPBE it raises the work of this parting, which isn't the easiest. They span 0.09 eV, or 24% of the largest."}}, "structure": {"about": "The lowest form at the boundary, relaxed in r²SCAN, in Å, from the guest outwards. The boundary is normal to z.", "cell": [[5.057, -8.386, 0.0], [5.057, 8.386, 0.0], [0.0, 0.0, 24.006]], "atoms": "Pt 0.00 0.00 0.00; Cu -2.58 0.02 0.00; Cu 2.58 0.02 0.00; Cu -0.01 -2.30 -1.21; Cu 0.00 -2.30 1.21; Cu 1.27 -0.35 -2.24; Cu 1.27 -0.35 2.24; Cu -1.29 -0.35 2.24; Cu -1.29 -0.35 -2.24; Cu 1.27 1.96 -1.21; Cu 1.28 1.96 1.21; Cu -1.29 1.96 1.21; Cu -1.29 1.96 -1.21; Cu 2.52 -2.26 -1.20; Cu 2.53 -2.26 1.20; Cu -2.53 -2.26 1.20; Cu -2.54 -2.26 -1.20; Cu -0.01 1.57 -3.33; Cu -0.01 1.57 3.33; Cu 1.27 -4.18 0.00; Cu -1.27 -4.18 0.00; Cu 3.79 -0.34 -2.21; Cu 3.79 -0.34 2.21; Cu 1.26 4.22 0.00; Cu -1.27 4.22 0.00; Cu -3.80 -0.34 2.21; Cu -3.81 -0.34 -2.21; Cu 3.79 1.94 -1.20; Cu 3.80 1.94 1.20; Cu -3.80 1.94 1.20; Cu 1.25 -2.63 -3.34; Cu 1.26 -2.63 3.34; Cu -3.81 1.94 -1.20; Cu -1.28 -2.63 3.34; Cu -1.28 -2.63 -3.34; Cu -0.01 3.86 -2.21; Cu -0.01 3.86 2.21; Cu -0.01 -0.72 4.39; Cu -0.02 -0.72 -4.39; Cu 2.52 1.57 -3.34; Cu 2.52 1.57 3.34; Cu -2.54 1.57 3.34; Cu -2.55 1.57 -3.34; Cu -0.01 -4.54 -2.22; Cu -0.01 -4.54 2.22; Cu 2.51 -0.72 -4.39; Cu 2.52 -0.72 4.39; Cu 2.52 3.86 -2.21; Cu 2.53 3.86 2.21; Cu -2.54 3.86 2.21; Cu -2.54 -0.72 4.38; Cu -2.54 3.86 -2.21; Cu -2.55 -0.72 -4.38; Cu 1.25 3.48 -4.38; Cu 1.25 3.48 4.38; Cu -1.28 3.48 4.38; Cu -1.28 3.48 -4.38; Cu 1.24 1.18 -5.48; Cu 1.25 1.18 5.48; Cu -1.28 1.18 5.48; Cu -1.28 1.18 -5.48; Cu 0.00 6.13 1.20; Cu -0.01 6.13 -1.20; Cu -0.02 -3.01 -5.48; Cu -0.02 -3.01 5.48; Cu 1.25 -4.91 -4.38; Cu 1.25 -4.91 4.38; Cu -1.28 -4.91 4.38; Cu -1.28 -4.91 -4.38; Cu 2.51 -3.01 -5.48; Cu 2.51 -3.01 5.48; Cu 1.24 -1.10 6.54; Cu 1.24 -1.10 -6.54; Cu -2.55 -3.01 5.48; Cu -2.55 -3.01 -5.48; Cu -1.29 -1.10 6.54; Cu -1.29 -1.10 -6.54; Cu 3.77 1.18 -5.48; Cu 3.78 1.18 5.48; Cu 1.25 5.76 -3.33; Cu 1.25 5.76 3.33; Cu -1.27 5.76 3.33; Cu -1.28 5.76 -3.33; Cu -3.81 1.18 5.48; Cu -3.81 1.18 -5.48; Cu -0.02 3.09 6.53; Cu -0.02 3.09 -6.53; Cu -0.01 -6.82 -3.34; Cu -0.01 -6.82 3.34; Cu 3.77 -1.10 -6.54; Cu 3.77 -1.10 6.54; Cu -3.81 -1.10 6.54; Cu -3.82 -1.10 -6.54; Cu 2.50 3.09 -6.53; Cu 2.51 3.09 6.53; Cu -2.55 3.09 6.53; Cu -2.55 3.09 -6.53; Cu -0.03 0.80 -7.63; Cu -0.03 0.80 7.63; Cu -0.02 5.38 -5.48; Cu -0.02 5.38 5.48; Cu 2.50 0.80 -7.63; Cu 2.50 0.80 7.63; Cu -2.55 0.80 7.63; Cu -2.55 0.80 -7.63; Cu 0.00 -8.36 0.00; Cu -0.02 -5.29 6.54; Cu -0.02 -5.29 -6.54; Cu 1.24 -3.39 -7.63; Cu 1.24 -3.39 7.64; Cu -1.29 -3.39 7.63; Cu -1.29 -3.39 -7.64; Cu -0.03 -1.48 8.68; Cu -0.03 -1.48 -8.68; Cu -0.01 7.67 4.38; Cu -0.02 7.67 -4.38; Cu 2.50 -1.48 8.68; Cu 2.50 -1.48 -8.68; Cu -2.56 -1.48 8.68; Cu -2.56 -1.48 -8.68; Cu 1.23 2.71 8.68; Cu 1.23 2.71 -8.68; Cu -1.29 2.71 8.68; Cu -1.29 2.71 -8.68; Cu 1.24 4.99 -7.63; Cu 1.24 4.99 7.63; Cu -1.29 4.99 -7.63; Cu -1.29 4.99 7.63; Cu 1.23 0.42 9.80; Cu 1.23 0.42 -9.80; Cu -1.30 0.42 9.80; Cu -1.30 0.42 -9.80; Cu 1.23 -5.68 -8.68; Cu 1.24 -5.68 8.68; Cu -1.30 -5.68 -8.68; Cu -1.29 -5.68 8.68; Cu -0.03 -3.77 9.80; Cu -0.03 -3.77 -9.80; Cu 3.76 0.42 9.80; Cu 3.76 0.42 -9.80; Cu -3.83 0.42 9.80; Cu -3.82 0.42 -9.80; Cu -0.03 -7.59 -7.64; Cu -0.02 -7.59 7.64; Cu 2.50 -3.77 9.80; Cu 2.50 -3.77 -9.80; Cu -2.56 -3.77 9.80; Cu -2.56 -3.77 -9.80; Cu -0.03 4.61 9.80; Cu -0.03 4.61 -9.80; Cu 1.23 -1.86 10.81; Cu 1.23 -1.86 -10.81; Cu -1.30 -1.86 10.81; Cu -1.30 -1.86 -10.81; Cu -0.04 2.34 10.81; Cu -0.04 2.34 -10.81; Cu -0.03 6.90 8.68; Cu -0.03 6.90 -8.68; Cu 2.49 2.34 10.81; Cu 2.49 2.34 -10.81; Cu -2.56 2.34 10.81; Cu -2.56 2.34 -10.81; Cu 3.76 -1.86 10.81; Cu 3.76 -1.86 -10.81; Cu -3.83 -1.86 10.81; Cu -3.83 -1.86 -10.81; Cu -0.04 0.06 12.00; Cu 2.49 0.06 12.00; Cu -2.56 0.06 12.00; Cu -0.04 -6.05 10.81; Cu -0.04 -6.05 -10.81; Cu 1.23 -4.13 12.00; Cu -1.30 -4.13 12.00; Cu 1.23 4.26 12.00; Cu -1.30 4.26 12.00; Cu -0.04 -8.32 12.00"}, "run_times": ["relaxations with the learned potential PET-MAD, which propose the guest's sites, 3 runs (108 to 176 atoms): 122 to 204 s each on 16 vCPUs (AMD EPYC, Intel Xeon).", "r²SCAN relaxation, 4 runs (108 to 109 atoms): 110 to 1,784 s each on 8 vCPUs (AMD EPYC, Intel Xeon).", "r²SCAN single point, with a search for lower electronic states, in the DFT code, 10 runs (108 to 176 atoms): 41 to 114 s each on one H100.", "PBEsol stresses of the perfect crystal, for its lattice, in the DFT code (1 atoms): 4 s on 16 vCPUs (AMD EPYC).", "PBEsol single point, with a search for lower electronic states, in the DFT code, 2 runs (108 atoms): 552 to 699 s each on 8 vCPUs (AMD EPYC, Intel Xeon).", "RPBE stresses of the perfect crystal, for its lattice, in the DFT code (1 atoms): 5 s on 16 vCPUs (AMD EPYC).", "RPBE single point, with a search for lower electronic states, in the DFT code, 2 runs (108 atoms): 526 to 604 s each on 8 vCPUs (AMD EPYC).", "r²SCAN relaxation (176 atoms): 13 s on one H200.", "r²SCAN relaxation, 8 runs (176 atoms): 178 to 827 s each on 16 vCPUs (AMD EPYC, Intel Xeon, Intel Xeon 6975P-C).", "PBEsol single point, with a search for lower electronic states, in the DFT code, 2 runs (176 atoms): 674 to 947 s each on 16 vCPUs (Intel Xeon).", "RPBE single point, with a search for lower electronic states, in the DFT code, 2 runs (176 atoms): 598 to 709 s each on 16 vCPUs (Intel Xeon, Intel Xeon 6975P-C).", "r²SCAN relaxation, 2 runs (176 atoms): 17 s each on one H100.", "r²SCAN single point, with a search for lower electronic states, in the DFT code (176 atoms): 107 s on one H200.", "PBEsol single point, with a search for lower electronic states, in the DFT code, 3 runs (176 atoms): 32 to 35 s each on one H100.", "RPBE single point, with a search for lower electronic states, in the DFT code, 3 runs (176 atoms): 31 to 40 s each on one H100."]}